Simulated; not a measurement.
{"formula": "SrHfSi3O9", "space_group": "P-6c2", "property": "infrared spectrum", "method": {"name": "r²SCAN, from the harmonic vibrations at Γ and the Born charges", "program": "dft", "known_error": "In our tests of r²SCAN on 200 measured infrared and Raman lines of 41 crystals, half of the frequencies were within 1.6% and nine in ten within 7%, soft ones worst, but no intensity was compared with a measurement."}, "notes": ["By symmetry, the optical modes are 7A1′ + 12E″, seen in Raman spectra alone; 6A2″, seen in infrared spectra alone; 15E′, seen in both Raman and infrared spectra; and 5A1″ + 9A2′, seen in neither.", "Only a few kinds of bond are examined in naming a mode's motion, so it may also stretch others.", "The lines are at their harmonic, transverse frequencies. Stability away from Γ wasn't calculated. Intensities are areas, averaged over directions and for a mole of the formula as it's written. A relative one has the largest as 100, and is null where symmetry forbids the line. Brackets give the direction of the field that is absorbed. Only the main shares of the kinetic energy are given.", "The values leave out spin–orbit coupling.", "The remaining notes are on the crystal's structure and ground state.", "The gap in r²SCAN is typically 20 to 30% too narrow, by our tests."], "structure": {"cell": {"a": 6.622, "c": 10.036}, "sites": [["Sr", "2a", 0, 0, 0], ["Hf", "2c", "1/3", "2/3", 0], ["Si", "6k", 0.4333, 0.052, 0.25], ["O", "6k", 0.419, 0.2912, 0.25], ["O", "12l", 0.0877, 0.394, 0.1157]], "relaxed_in": "r²SCAN", "starting_structure": "a guess, made by putting other elements into another crystal's structure, and relaxing or resizing it with learned potentials"}, "values": {"infrared_active_lines": 21, "strongest_line_cm-1": 934, "its_intensity_km_per_mol": 3318, "total_intensity_km_per_mol": 11425, "highest_polar_longitudinal_frequency_cm-1": 1123, "lines": [{"frequency_cm-1": 79, "symmetry": "A2′", "relative_intensity": null, "raman_active": false, "kinetic_energy": "Sr 70%, Hf 18%"}, {"frequency_cm-1": 83, "symmetry": "A2″ (∥ c)", "relative_intensity": 1, "raman_active": false, "kinetic_energy": "Sr 80%"}, {"frequency_cm-1": 84, "symmetry": "E″", "relative_intensity": null, "raman_active": true, "kinetic_energy": "Sr 58%, Hf 32%"}, {"frequency_cm-1": 122, "symmetry": "E″", "relative_intensity": null, "raman_active": true, "kinetic_energy": "O 39%, Sr 32%, Hf 26%"}, {"frequency_cm-1": 124, "symmetry": "E′ (⊥ c)", "relative_intensity": 8, "raman_active": true, "kinetic_energy": "Sr 81%"}, {"frequency_cm-1": 147, "symmetry": "E″", "relative_intensity": null, "raman_active": true, "kinetic_energy": "O 75%, Hf 16%"}, {"frequency_cm-1": 155, "symmetry": "E′ (⊥ c)", "relative_intensity": 1, "raman_active": true, "kinetic_energy": "O 61%, Si 39%", "motion": "shifts Si₃O₉ groups"}, {"frequency_cm-1": 162, "symmetry": "A2′", "relative_intensity": null, "raman_active": false, "kinetic_energy": "Hf 41%, Sr 29%, O 21%"}, {"frequency_cm-1": 164, "symmetry": "E″", "relative_intensity": null, "raman_active": true, "kinetic_energy": "O 66%, Hf 16%"}, {"frequency_cm-1": 174, "symmetry": "A2″ (∥ c)", "relative_intensity": 1, "raman_active": false, "kinetic_energy": "O 82%", "motion": "bends Si₃O₉ groups"}, {"frequency_cm-1": 187, "symmetry": "A1″", "relative_intensity": null, "raman_active": false, "kinetic_energy": "O 85%, Si 15%", "motion": "bends Si₃O₉ groups"}, {"frequency_cm-1": 196, "symmetry": "E″", "relative_intensity": null, "raman_active": true, "kinetic_energy": "O 92%", "motion": "bends Si₃O₉ groups"}, {"frequency_cm-1": 202, "symmetry": "E′ (⊥ c)", "relative_intensity": 7, "raman_active": true, "kinetic_energy": "Hf 49%, O 31%, Si 19%"}, {"frequency_cm-1": 221, "symmetry": "E″", "relative_intensity": null, "raman_active": true, "kinetic_energy": "O 86%", "motion": "turns Si₃O₉ groups"}, {"frequency_cm-1": 233, "symmetry": "A2″ (∥ c)", "relative_intensity": 16, "raman_active": false, "kinetic_energy": "O 61%, Hf 33%"}, {"frequency_cm-1": 239, "symmetry": "A2′", "relative_intensity": null, "raman_active": false, "kinetic_energy": "Hf 37%, O 35%, Si 28%"}, {"frequency_cm-1": 257, "symmetry": "A1″", "relative_intensity": null, "raman_active": false, "kinetic_energy": "O 81%, Si 19%", "motion": "shifts Si₃O₉ groups"}, {"frequency_cm-1": 264, "symmetry": "A1′", "relative_intensity": null, "raman_active": true, "kinetic_energy": "O 52%, Si 48%", "motion": "turns Si₃O₉ groups"}, {"frequency_cm-1": 301, "symmetry": "E′ (⊥ c)", "relative_intensity": 0, "raman_active": true, "kinetic_energy": "O 80%, Si 19%", "motion": "bends Si₃O₉ groups"}, {"frequency_cm-1": 313, "symmetry": "A2′", "relative_intensity": null, "raman_active": false, "kinetic_energy": "O 88%", "motion": "bends Si₃O₉ groups"}, {"frequency_cm-1": 317, "symmetry": "E′ (⊥ c)", "relative_intensity": 4, "raman_active": true, "kinetic_energy": "O 76%, Si 20%", "motion": "bends Si₃O₉ groups"}, {"frequency_cm-1": 331, "symmetry": "A1′", "relative_intensity": null, "raman_active": true, "kinetic_energy": "O 83%, Si 17%", "motion": "bends Si₃O₉ groups"}, {"frequency_cm-1": 359, "symmetry": "A2″ (∥ c)", "relative_intensity": 4, "raman_active": false, "kinetic_energy": "O 98%", "motion": "bends Si₃O₉ groups"}, {"frequency_cm-1": 367, "symmetry": "E″", "relative_intensity": null, "raman_active": true, "kinetic_energy": "O 85%", "motion": "bends Si₃O₉ groups"}, {"frequency_cm-1": 372, "symmetry": "E′ (⊥ c)", "relative_intensity": 21, "raman_active": true, "kinetic_energy": "O 88%", "motion": "bends Si₃O₉ groups"}, {"frequency_cm-1": 389, "symmetry": "E′ (⊥ c)", "relative_intensity": 0, "raman_active": true, "kinetic_energy": "O 89%", "motion": "bends Si₃O₉ groups"}, {"frequency_cm-1": 391, "symmetry": "E″", "relative_intensity": null, "raman_active": true, "kinetic_energy": "O 94%", "motion": "bends Si₃O₉ groups"}, {"frequency_cm-1": 437, "symmetry": "A1″", "relative_intensity": null, "raman_active": false, "kinetic_energy": "O 98%", "motion": "bends Si₃O₉ groups"}, {"frequency_cm-1": 449, "symmetry": "E′ (⊥ c)", "relative_intensity": 21, "raman_active": true, "kinetic_energy": "O 70%, Si 27%", "motion": "bends Si₃O₉ groups"}, {"frequency_cm-1": 453, "symmetry": "E′ (⊥ c)", "relative_intensity": 7, "raman_active": true, "kinetic_energy": "O 70%, Si 28%", "motion": "bends Si₃O₉ groups"}, {"frequency_cm-1": 491, "symmetry": "A2′", "relative_intensity": null, "raman_active": false, "kinetic_energy": "O 69%, Si 31%", "motion": "bends Si₃O₉ groups"}, {"frequency_cm-1": 502, "symmetry": "E″", "relative_intensity": null, "raman_active": true, "kinetic_energy": "O 62%, Si 33%", "motion": "bends Si₃O₉ groups"}, {"frequency_cm-1": 511, "symmetry": "E″", "relative_intensity": null, "raman_active": true, "kinetic_energy": "O 69%, Si 30%", "motion": "bends Si₃O₉ groups"}, {"frequency_cm-1": 534, "symmetry": "A1′", "relative_intensity": null, "raman_active": true, "kinetic_energy": "O 80%, Si 20%", "motion": "bends Si₃O₉ groups"}, {"frequency_cm-1": 539, "symmetry": "A2″ (∥ c)", "relative_intensity": 0, "raman_active": false, "kinetic_energy": "O 71%, Si 25%", "motion": "bends Si₃O₉ groups"}, {"frequency_cm-1": 574, "symmetry": "A2′", "relative_intensity": null, "raman_active": false, "kinetic_energy": "O 83%, Si 16%", "motion": "bends Si₃O₉ groups"}, {"frequency_cm-1": 580, "symmetry": "A1′", "relative_intensity": null, "raman_active": true, "kinetic_energy": "O 88%", "motion": "bends Si₃O₉ groups"}, {"frequency_cm-1": 588, "symmetry": "A1″", "relative_intensity": null, "raman_active": false, "kinetic_energy": "O 74%, Si 26%", "motion": "bends Si₃O₉ groups"}, {"frequency_cm-1": 640, "symmetry": "A2′", "relative_intensity": null, "raman_active": false, "kinetic_energy": "O 53%, Si 45%", "motion": "stretches Si–O symmetrically"}, {"frequency_cm-1": 646, "symmetry": "A1′", "relative_intensity": null, "raman_active": true, "kinetic_energy": "Si 52%, O 48%", "motion": "stretches Si–O symmetrically"}, {"frequency_cm-1": 764, "symmetry": "E′ (⊥ c)", "relative_intensity": 43, "raman_active": true, "kinetic_energy": "Si 54%, O 46%", "motion": "stretches Si–O"}, {"frequency_cm-1": 766, "symmetry": "E′ (⊥ c)", "relative_intensity": 2, "raman_active": true, "kinetic_energy": "Si 56%, O 44%", "motion": "stretches Si–O"}, {"frequency_cm-1": 922, "symmetry": "E′ (⊥ c)", "relative_intensity": 44, "raman_active": true, "kinetic_energy": "O 68%, Si 32%", "motion": "stretches Si–O symmetrically"}, {"frequency_cm-1": 934, "symmetry": "A2″ (∥ c)", "relative_intensity": 100, "raman_active": false, "kinetic_energy": "O 55%, Si 45%", "motion": "stretches Si–O antisymmetrically"}, {"frequency_cm-1": 941, "symmetry": "E′ (⊥ c)", "relative_intensity": 2, "raman_active": true, "kinetic_energy": "O 70%, Si 30%", "motion": "stretches Si–O symmetrically"}, {"frequency_cm-1": 950, "symmetry": "E″", "relative_intensity": null, "raman_active": true, "kinetic_energy": "O 58%, Si 42%", "motion": "stretches Si–O antisymmetrically"}, {"frequency_cm-1": 967, "symmetry": "E″", "relative_intensity": null, "raman_active": true, "kinetic_energy": "O 62%, Si 38%", "motion": "stretches Si–O antisymmetrically"}, {"frequency_cm-1": 992, "symmetry": "A2′", "relative_intensity": null, "raman_active": false, "kinetic_energy": "O 69%, Si 31%", "motion": "stretches Si–O"}, {"frequency_cm-1": 1004, "symmetry": "A1′", "relative_intensity": null, "raman_active": true, "kinetic_energy": "O 76%, Si 24%", "motion": "stretches Si–O antisymmetrically"}, {"frequency_cm-1": 1012, "symmetry": "A2′", "relative_intensity": null, "raman_active": false, "kinetic_energy": "O 76%, Si 24%", "motion": "stretches Si–O antisymmetrically"}, {"frequency_cm-1": 1039, "symmetry": "A1′", "relative_intensity": null, "raman_active": true, "kinetic_energy": "O 74%, Si 26%", "motion": "stretches Si–O"}, {"frequency_cm-1": 1050, "symmetry": "E′ (⊥ c)", "relative_intensity": 10, "raman_active": true, "kinetic_energy": "O 84%, Si 16%", "motion": "stretches Si–O"}, {"frequency_cm-1": 1052, "symmetry": "E′ (⊥ c)", "relative_intensity": 50, "raman_active": true, "kinetic_energy": "O 84%, Si 16%", "motion": "stretches Si–O"}, {"frequency_cm-1": 1121, "symmetry": "A1″", "relative_intensity": null, "raman_active": false, "kinetic_energy": "O 62%, Si 38%", "motion": "stretches Si–O antisymmetrically"}]}, "ground_state": {"method": "r²SCAN", "program": "dft", "energy_above_hull_meV_per_atom": 2, "magnetic_order": "none"}, "notes_on_the_results": {"notes": ["The Born charges, as means over directions and each element's atoms, are 2.55 for Sr, 4.84 for Hf, 3.34 for Si and −1.93 for O. A line's dipole needn't follow from the mean Born charges, since their principal values run from −3.17 to −1.15 for O."]}, "run_times": {"this_property": ["r²SCAN DFPT Γ-point phonons, permittivity and Born charges with their ground state (28 atoms, 48 k-points, further k-points of its own for the field's response): 80 s on 16 vCPUs (AMD EPYC)."]}}